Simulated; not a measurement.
{"material": "F-43m InSb(110) on Pnma SrZrO₃(001)", "family": "junctions of semiconductors and insulators", "design": {"substrate": "SrZrO3", "film": "InSb", "fit": 1}, "method": "One abrupt interface between two stoichiometric slabs in vacuum, at 0 K, with the film strained to the substrate. Indices are on the axes of each space group's standard setting. Each crystal was relaxed beforehand in r²SCAN+rVV10 in VASP. The learned potential PET-MAD ranked its faces and endings, and with D3 chose the arrangement, and but for magnetic metals and some other magnets set the film's thinning and inner displacements and each slab's far face, which DFT holds as they are. r²SCAN+rVV10 in our DFT code (PAW, 480 eV, dipole correction) relaxed up to 6 Å on each side of the interface, and the same atoms of each slab alone, for up to three pairs of endings. The values are those of the pair with the highest work of separation less the cost of its two cuts, which is the potential's less what the bare slabs gain in DFT. Band edges are those of the unstrained bulk crystals in HSE06, plus any spin–orbit shift from r²SCAN in VASP, lined up by the atoms' potentials in each slab's middle, and followed to the interface along any field there.", "check_against_measurements": {"summary": "The valence offsets were compared with published measurements on 103 pairs, whatever face was measured, and the conduction offsets on 40, many of them derived from measured gaps. They were 0.91 and 0.93 eV off (root mean square). Half of the valence offsets were within 0.38 eV, but 19 missed by over 1 eV, and the worst by 3.9 eV. Sorted afterwards, those with a face that is said to be made neutral by a partly filled plane, or with a warning of a field, did no better than predicting no change, and those with a gap of over 6 eV were about 1.2 eV off. The work and the dipole are unchecked. About a fifth of the library was added after this comparison: most of its magnets, ordered alloys and semimetals, every crystal of over 24 atoms, and those with Pr, Nd or a noble gas.", "properties": {"valence offset": {"bar": "missed, with a mean error in a change of 0.92 eV, against a bar of 0.35 and 1.76 for predicting no change", "least_change_taken_as_resolved": "0.95 eV"}, "conduction offset": {"bar": "missed, with a mean error in a change of 0.70 eV, against a bar of 0.35 and 1.42 for predicting no change", "least_change_taken_as_resolved": "0.95 eV"}}}, "known_limit": "Our DFT code often warns that a k-mesh, which is shifted off Γ, lacks the crystal's symmetry. For 107 bulk crystals with that warning, the HSE06 gaps were within 0.1 eV of VASP's. Its effect on the slabs is untested.", "warnings": ["Nothing tests how far the two crystals would react in time, or whether this interface could be grown. Other faces, endings or oxygen contents can give very different values."], "caution": "Some of these results are doubtful; see the notes after them.", "substrate": {"formula": "SrZrO3", "space_group": "Pnma", "lattice_lengths_A": [5.826, 8.203, 5.782], "face": "(001)", "cells_in_the_ending": 1, "outer_planes_before_relaxing": "O, O at 0.4 Å, O at 1.2 Å, Sr₂Zr₂ at 1.7 Å (the cut goes through a plane of O₂, and leaves it partly filled, with O)", "on_the_relaxed_bare_face": "each element's outermost atom lies at a depth of 0.0 Å for O, 0.9 Å for Sr and 1.0 Å for Zr", "hse06_gap_eV": 5.3, "r2scan_rvv10_gap_without_spin_orbit_coupling_eV": 4.28, "spin_orbit_coupling_included": true, "bare_ionisation_energy_eV": 7.31, "bare_electron_affinity_eV": 2.01}, "film": {"formula": "InSb", "space_group": "F-43m", "lattice_lengths_A": [6.528, 6.528, 6.528], "face": "(110)", "cells_in_the_ending": 1, "outer_planes_before_relaxing": "InSb, InSb at 2.3 Å", "on_the_relaxed_bare_face": "each element's outermost atom lies at a depth of 0.0 Å for Sb and 0.8 Å for In", "note": "The lattice lengths are the unstrained crystal's, and the bare levels the strained film's.", "hse06_gap_eV": 0.09, "r2scan_rvv10_gap_without_spin_orbit_coupling_eV": 0.09, "spin_orbit_coupling_included": true, "bare_ionisation_energy_eV": 4.67, "bare_electron_affinity_eV": 4.58}, "fit": "3 cells of InSb(110) on 2 of SrZrO₃(001), with [1-1-2] along [010], in 95.6 Å² and 200 atoms; the film is strained by +3.1% and +2.6% in the plane and −1.8% along its normal", "values": {"valence_offset_eV": 3.48, "conduction_offset_eV": -1.74, "work_of_separation_J_per_m2": 0.75, "shortest_distance_across_A": 2.15, "interface_dipole_eV": 0.83, "alignment": "straddling (type I), with the lower conduction edge in InSb and the higher valence edge in InSb"}, "standard_errors": {}, "definitions": {"valence_offset_eV": "The film's valence edge less the substrate's.", "conduction_offset_eV": "The film's conduction edge less the substrate's.", "work_of_separation_J_per_m2": "The energy to part the interface into two relaxed slabs, with the film still strained.", "shortest_distance_across_A": "The shortest distance between an atom of the substrate and one of the film.", "interface_dipole_eV": "How far joining raises the film's levels against the substrate's, from where a common vacuum level puts them."}, "search": ["the learned potential PET-MAD, with D3's dispersion, relaxed 48 placings of 2 pairs of endings, and has a work of separation of 0.74 J/m² for this one", "SrZrO₃ ends, before relaxing and in one cell of its face, in O, O at 0.4 Å, O at 1.2 Å, Sr₂Zr₂ at 1.7 Å (the cut goes through a plane of O₂, and leaves it partly filled, with O)", "InSb ends, before relaxing and in one cell of its face, in InSb, InSb at 2.3 Å"], "other_endings": ["in the same DFT with SrZrO₃ ending in O₂, O at 0.8 Å, Sr₂Zr₂ at 1.2 Å, O at 1.6 Å, which ranks 0.07 J/m² behind: valence offset +3.20 eV, conduction offset −2.01 eV, dipole +0.84 eV and work of separation 0.53 J/m², with a bare ionisation energy of 7.03 eV for SrZrO₃ and In–O nearest across (its joined cell's furthest atom, of In, moved 0.73 Å)"], "bonding": "shortest distance across 2.15 Å (In–O, the film's atom first); contacts within 1.17 times their covalent radii and 0.7 Å of both atoms' shortest: In–O 3.1 per nm² at 2.15–2.35 Å, Sb–Zr 2.1 per nm² at 3.13–3.20 Å, Sb–Sr 4.2 per nm² at 3.18–3.87 Å", "structure": {"cell_A": [[0.0, 8.203, 0.0], [-11.652, 0.0, 0.0], [0.0, 0.0, 56.0]], "symbols": "O O O Sr Zr Zr Sr O O O O O O Sr Zr Zr Sr O O O O O O Sr Zr Zr Sr O O O O O O Sr Zr Zr Sr O O O O O O Sr Zr Zr Sr O O O O O O Sr Zr Zr Sr O O O O O O Sr Zr Zr Sr O O O O O O Sr Zr Zr Sr O O O O O O Sr Zr Zr Sr O O O O O O Sr Zr Zr Sr O O O O O O Sr Zr Zr Sr O O O O O O Sr Zr Zr Sr O O O O O O Sr Zr Zr Sr O O O O O O Sr Zr Zr Sr O O O In Sb In Sb In Sb In Sb In Sb In Sb In Sb In Sb In Sb In Sb In Sb In Sb In Sb In Sb In Sb In Sb In Sb In Sb In Sb In Sb In Sb In Sb In Sb In Sb In Sb In Sb In Sb In Sb In Sb In Sb", "substrate_atoms": 140, "positions_from_the_learned_potential_A": [[-1.97, 0.06, 7.07], [-3.97, 4.0, 7.19], [-5.71, 6.17, 7.75], [-2.87, 2.09, 8.12], [-6.16, 8.14, 8.09], [-5.62, 4.14, 8.18], [-3.03, 6.2, 8.03], [-0.14, 2.05, 8.31], [-1.74, 4.37, 9.27], [-1.43, 7.76, 9.66], [-4.71, 4.29, 9.93], [-4.38, 8.01, 9.53], [-2.97, 2.05, 10.62], [-0.08, 6.19, 11.02], [-2.94, 8.2, 11.02], [-2.87, 4.1, 11.01], [-5.68, 2.05, 11.02], [-2.92, 6.14, 11.44], [-1.24, 3.79, 12.25], [-1.24, 0.31, 12.25], [-4.15, 3.79, 12.69], [-4.15, 0.31, 12.69], [-5.72, 6.15, 13.5], [-2.74, 2.05, 13.88], [-5.83, 0.0, 13.92], [-5.83, 4.1, 13.92], [-3.09, 6.15, 13.95], [-0.11, 2.05, 14.34], [-1.67, 4.41, 15.15], [-1.67, 7.89, 15.15], [-4.59, 4.41, 15.58], [-4.59, 7.89, 15.58], [-3.02, 2.05, 16.39], [-0.18, 6.15, 16.77], [-2.91, 0.0, 16.81], [-2.91, 4.1, 16.81], [-5.65, 2.05, 16.84], [-2.81, 6.15, 17.23], [-1.24, 3.79, 18.04], [-1.24, 0.31, 18.04], [-4.15, 3.79, 18.47], [-4.15, 0.31, 18.47], [-5.72, 6.15, 19.28], [-2.74, 2.05, 19.66], [-5.83, 0.0, 19.7], [-5.83, 4.1, 19.7], [-3.09, 6.15, 19.74], [-0.11, 2.05, 20.12], [-1.67, 4.41, 20.93], [-1.67, 7.89, 20.93], [-4.59, 4.42, 21.39], [-4.55, 7.84, 21.32], [-3.04, 2.05, 22.2], [-0.13, 6.12, 22.54], [-2.9, 8.2, 22.62], [-2.95, 4.1, 22.61], [-5.73, 2.02, 22.65], [-2.73, 6.15, 23.01], [-1.13, 3.76, 23.7], [-1.55, 0.33, 24.19], [-4.11, 3.96, 24.34], [-4.46, 0.21, 24.0], [-5.96, 6.19, 25.21], [-3.02, 2.07, 25.76], [-5.71, 0.03, 25.5], [-5.96, 4.1, 25.48], [-2.94, 6.1, 25.52], [-11.42, 2.06, 26.16], [-1.81, 4.13, 26.37], [-4.14, 8.05, 26.74], [-7.8, 0.06, 7.07], [-9.8, 4.0, 7.19], [-11.53, 6.17, 7.75], [-8.7, 2.09, 8.12], [-0.33, 8.14, 8.09], [-11.45, 4.14, 8.18], [-8.86, 6.2, 8.03], [-5.96, 2.05, 8.31], [-7.57, 4.37, 9.27], [-7.26, 7.76, 9.66], [-10.53, 4.29, 9.93], [-10.2, 8.01, 9.53], [-8.8, 2.05, 10.62], [-5.91, 6.19, 11.02], [-8.76, 8.2, 11.02], [-8.69, 4.1, 11.01], [-11.5, 2.05, 11.02], [-8.74, 6.14, 11.44], [-7.06, 3.79, 12.25], [-7.06, 0.31, 12.25], [-9.98, 3.79, 12.69], [-9.98, 0.31, 12.69], [-11.54, 6.15, 13.5], [-8.56, 2.05, 13.88], [0.0, 0.0, 13.92], [0.0, 4.1, 13.92], [-8.92, 6.15, 13.95], [-5.93, 2.05, 14.34], [-7.5, 4.41, 15.15], [-7.5, 7.89, 15.15], [-10.41, 4.41, 15.58], [-10.41, 7.89, 15.58], [-8.85, 2.05, 16.39], [-6.0, 6.15, 16.77], [-8.74, 0.0, 16.81], [-8.74, 4.1, 16.81], [-11.47, 2.05, 16.84], [-8.63, 6.15, 17.23], [-7.06, 3.79, 18.04], [-7.06, 0.31, 18.04], [-9.98, 3.79, 18.47], [-9.98, 0.31, 18.47], [-11.54, 6.15, 19.28], [-8.56, 2.05, 19.66], [0.0, 0.0, 19.7], [0.0, 4.1, 19.7], [-8.92, 6.15, 19.74], [-5.93, 2.05, 20.12], [-7.5, 4.41, 20.93], [-7.5, 7.89, 20.93], [-10.42, 4.37, 21.37], [-10.38, 7.83, 21.26], [-8.76, 2.05, 22.16], [-5.99, 6.16, 22.6], [-8.78, 8.19, 22.56], [-8.76, 4.08, 22.58], [-11.55, 2.02, 22.55], [-8.69, 6.15, 22.94], [-6.99, 3.91, 23.74], [-7.34, 0.24, 24.07], [-9.92, 3.8, 24.28], [-10.34, 0.4, 23.87], [-11.52, 6.07, 25.06], [-8.73, 1.97, 25.41], [-11.42, 8.13, 25.53], [-0.16, 4.03, 25.41], [-8.76, 6.05, 25.4], [-5.79, 2.07, 25.62], [-7.71, 4.19, 26.51], [-9.71, 7.95, 26.36], [-3.38, 2.71, 48.13], [-0.67, 2.99, 48.93], [-3.67, 7.23, 46.5], [-4.67, 4.54, 46.44], [-3.65, 3.1, 44.19], [-0.77, 3.13, 44.19], [-3.65, 7.2, 41.92], [-4.65, 4.5, 41.92], [-3.65, 3.1, 39.66], [-0.77, 3.13, 39.66], [-3.65, 7.2, 37.39], [-4.65, 4.5, 37.39], [-3.65, 3.1, 35.12], [-0.77, 3.13, 35.12], [-3.65, 7.2, 32.86], [-4.65, 4.5, 32.86], [-3.56, 3.18, 30.56], [-0.68, 3.15, 30.5], [-3.7, 7.25, 28.69], [-4.57, 4.52, 28.27], [-7.27, 8.18, 48.13], [-4.55, 0.25, 48.93], [-7.55, 4.5, 46.5], [-8.56, 1.81, 46.44], [-7.53, 0.36, 44.19], [-4.65, 0.4, 44.19], [-7.53, 4.47, 41.92], [-8.53, 1.77, 41.92], [-7.53, 0.36, 39.66], [-4.65, 0.4, 39.66], [-7.53, 4.47, 37.39], [-8.53, 1.77, 37.39], [-7.53, 0.36, 35.12], [-4.65, 0.4, 35.12], [-7.53, 4.47, 32.86], [-8.53, 1.77, 32.86], [-7.54, 0.16, 30.81], [-4.72, 0.54, 30.77], [-7.34, 4.02, 28.67], [-8.2, 1.39, 28.47], [-11.15, 5.45, 48.13], [-8.44, 5.72, 48.93], [-11.44, 1.76, 46.5], [-0.79, 7.28, 46.44], [-11.42, 5.83, 44.19], [-8.53, 5.87, 44.19], [-11.42, 1.73, 41.92], [-0.77, 7.23, 41.92], [-11.42, 5.83, 39.66], [-8.53, 5.87, 39.66], [-11.42, 1.73, 37.39], [-0.77, 7.23, 37.39], [-11.42, 5.83, 35.12], [-8.53, 5.87, 35.12], [-11.42, 1.73, 32.86], [-0.77, 7.23, 32.86], [-11.47, 5.88, 30.52], [-8.59, 5.75, 30.56], [-11.07, 1.58, 28.44], [-0.89, 7.3, 28.28]], "relaxed_positions_A": [[-1.97, 0.06, 7.07], [-3.97, 4.0, 7.19], [-5.71, 6.17, 7.75], [-2.87, 2.09, 8.12], [-6.16, 8.14, 8.09], [-5.62, 4.14, 8.18], [-3.03, 6.2, 8.03], [-0.14, 2.05, 8.31], [-1.74, 4.37, 9.27], [-1.43, 7.76, 9.66], [-4.71, 4.29, 9.93], [-4.38, 8.01, 9.53], [-2.97, 2.05, 10.62], [-0.08, 6.19, 11.02], [-2.94, 8.2, 11.02], [-2.87, 4.1, 11.01], [-5.68, 2.05, 11.02], [-2.92, 6.14, 11.44], [-1.24, 3.79, 12.25], [-1.24, 0.31, 12.25], [-4.15, 3.79, 12.69], [-4.15, 0.31, 12.69], [-5.72, 6.15, 13.5], [-2.74, 2.05, 13.88], [-5.83, 0.0, 13.92], [-5.83, 4.1, 13.92], [-3.09, 6.15, 13.95], [-0.11, 2.05, 14.34], [-1.67, 4.41, 15.15], [-1.67, 7.89, 15.15], [-4.59, 4.41, 15.58], [-4.59, 7.89, 15.58], [-3.02, 2.05, 16.39], [-0.18, 6.15, 16.77], [-2.91, 0.0, 16.81], [-2.91, 4.1, 16.81], [-5.65, 2.05, 16.84], [-2.81, 6.15, 17.23], [-1.24, 3.79, 18.04], [-1.24, 0.31, 18.04], [-4.15, 3.79, 18.47], [-4.15, 0.31, 18.47], [-5.72, 6.15, 19.28], [-2.74, 2.05, 19.66], [-5.83, 0.0, 19.7], [-5.83, 4.1, 19.7], [-3.09, 6.15, 19.74], [-0.11, 2.05, 20.12], [-1.67, 4.41, 20.93], [-1.67, 7.89, 20.93], [-4.59, 4.41, 21.39], [-4.55, 7.85, 21.32], [-3.02, 2.05, 22.2], [-0.12, 6.12, 22.56], [-2.9, 8.2, 22.62], [-2.94, 4.1, 22.61], [-5.74, 2.02, 22.64], [-2.73, 6.15, 23.01], [-1.14, 3.76, 23.72], [-1.54, 0.33, 24.19], [-4.11, 3.96, 24.35], [-4.46, 0.22, 23.99], [-5.95, 6.18, 25.23], [-3.01, 2.08, 25.76], [-5.7, 0.03, 25.49], [-5.98, 4.09, 25.47], [-2.92, 6.09, 25.52], [-11.42, 2.05, 26.19], [-1.81, 4.12, 26.39], [-4.12, 8.06, 26.74], [-7.8, 0.06, 7.07], [-9.8, 4.0, 7.19], [-11.53, 6.17, 7.75], [-8.7, 2.09, 8.12], [-0.33, 8.14, 8.09], [-11.45, 4.14, 8.18], [-8.86, 6.2, 8.03], [-5.96, 2.05, 8.31], [-7.57, 4.37, 9.27], [-7.26, 7.76, 9.66], [-10.53, 4.29, 9.93], [-10.2, 8.01, 9.53], [-8.8, 2.05, 10.62], [-5.91, 6.19, 11.02], [-8.76, 8.2, 11.02], [-8.69, 4.1, 11.01], [-11.5, 2.05, 11.02], [-8.74, 6.14, 11.44], [-7.06, 3.79, 12.25], [-7.06, 0.31, 12.25], [-9.98, 3.79, 12.69], [-9.98, 0.31, 12.69], [-11.54, 6.15, 13.5], [-8.56, 2.05, 13.88], [0.0, 0.0, 13.92], [0.0, 4.1, 13.92], [-8.92, 6.15, 13.95], [-5.93, 2.05, 14.34], [-7.5, 4.41, 15.15], [-7.5, 7.89, 15.15], [-10.41, 4.41, 15.58], [-10.41, 7.89, 15.58], [-8.85, 2.05, 16.39], [-6.0, 6.15, 16.77], [-8.74, 0.0, 16.81], [-8.74, 4.1, 16.81], [-11.47, 2.05, 16.84], [-8.63, 6.15, 17.23], [-7.06, 3.79, 18.04], [-7.06, 0.31, 18.04], [-9.98, 3.79, 18.47], [-9.98, 0.31, 18.47], [-11.54, 6.15, 19.28], [-8.56, 2.05, 19.66], [0.0, 0.0, 19.7], [0.0, 4.1, 19.7], [-8.92, 6.15, 19.74], [-5.93, 2.05, 20.12], [-7.5, 4.41, 20.93], [-7.5, 7.89, 20.93], [-10.42, 4.37, 21.37], [-10.37, 7.83, 21.26], [-8.75, 2.04, 22.17], [-5.99, 6.16, 22.6], [-8.77, 8.19, 22.56], [-8.76, 4.09, 22.58], [-11.57, 2.02, 22.56], [-8.68, 6.15, 22.95], [-7.0, 3.89, 23.74], [-7.34, 0.23, 24.08], [-9.93, 3.81, 24.28], [-10.33, 0.4, 23.87], [-11.55, 6.08, 25.1], [-8.73, 1.97, 25.4], [-11.42, 8.15, 25.53], [-0.17, 4.03, 25.42], [-8.76, 6.05, 25.42], [-5.79, 2.07, 25.66], [-7.71, 4.19, 26.53], [-9.72, 7.96, 26.38], [-3.39, 2.75, 48.16], [-0.68, 3.02, 48.96], [-3.68, 7.27, 46.53], [-4.68, 4.58, 46.46], [-3.66, 3.13, 44.22], [-0.77, 3.17, 44.22], [-3.66, 7.23, 41.95], [-4.66, 4.53, 41.95], [-3.66, 3.13, 39.68], [-0.77, 3.17, 39.69], [-3.66, 7.23, 37.42], [-4.66, 4.53, 37.42], [-3.66, 3.13, 35.15], [-0.77, 3.17, 35.15], [-3.66, 7.23, 32.88], [-4.66, 4.53, 32.88], [-3.57, 3.21, 30.59], [-0.69, 3.18, 30.52], [-3.71, 7.27, 28.7], [-4.56, 4.55, 28.31], [-7.28, 8.22, 48.16], [-4.56, 0.29, 48.96], [-7.56, 4.53, 46.53], [-8.57, 1.84, 46.46], [-7.54, 0.4, 44.22], [-4.66, 0.43, 44.22], [-7.54, 4.5, 41.95], [-8.54, 1.8, 41.95], [-7.54, 0.4, 39.68], [-4.66, 0.43, 39.69], [-7.54, 4.5, 37.42], [-8.54, 1.8, 37.42], [-7.54, 0.4, 35.15], [-4.66, 0.43, 35.15], [-7.54, 4.5, 32.88], [-8.54, 1.8, 32.88], [-7.54, 0.2, 30.84], [-4.72, 0.57, 30.78], [-7.32, 4.06, 28.69], [-8.21, 1.42, 28.49], [-11.16, 5.48, 48.16], [-8.45, 5.76, 48.96], [-11.44, 1.8, 46.53], [-0.8, 7.31, 46.46], [-11.43, 5.87, 44.22], [-8.54, 5.9, 44.22], [-11.43, 1.77, 41.95], [-0.77, 7.27, 41.95], [-11.43, 5.87, 39.68], [-8.54, 5.9, 39.69], [-11.43, 1.77, 37.42], [-0.77, 7.27, 37.42], [-11.43, 5.87, 35.15], [-8.54, 5.9, 35.15], [-11.43, 1.77, 32.88], [-0.77, 7.27, 32.88], [-11.47, 5.9, 30.57], [-8.59, 5.79, 30.57], [-11.07, 1.58, 28.46], [-0.89, 7.32, 28.34]], "largest_force_eV_per_A": 0.039}, "notes_on_the_results": {"warnings": ["SrZrO₃'s bare levels, and so the dipole, are those of its partly filled plane, and may be far from a real surface's. So may the line-up, where the crystals hardly bond.", "r²SCAN inverts InSb's bands, at least with spin–orbit coupling, so its shifts are those of its p and s levels at Γ, which were told apart once beforehand. Its edges are less sure for that."]}, "run_times": ["structure search with the learned potential PET-MAD and D3 (200 atoms): 446 s on 16 vCPUs (Intel Xeon).", "r²SCAN+rVV10 potentials and edges of a bulk crystal in our DFT code, 2 runs (2 to 20 atoms): 5 to 7 s each on 16 vCPUs (AMD EPYC).", "HSE06 band edges of a bulk crystal in our DFT code (20 atoms): 8 s on 60 vCPUs (AMD EPYC).", "HSE06 band edges of a bulk crystal in our DFT code (2 atoms): 6 s on 16 vCPUs (AMD EPYC).", "r²SCAN+rVV10 relaxation of a slab in our DFT code, 5 runs (60 to 200 atoms): 69 to 2,007 s each on 16 vCPUs (Intel Xeon).", "r²SCAN+rVV10 single point of a slab in our DFT code, 5 runs (60 to 200 atoms): 104 to 1,197 s each on 16 vCPUs (Intel Xeon)."]}